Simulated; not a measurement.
{"material": "amorphous Al₄₆Si₄₅Ti₉ oxide", "family": "silicate, aluminate and oxynitride glasses", "design": {"Al": 46, "Mg": 0, "Sr": 0, "La": 0, "Y": 0, "Sc": 0, "Ta": 0, "Ti": 9, "nitrogen": 0}, "nominal_atomic_percent": {"Al": 16.61, "Si": 16.25, "Ti": 3.25, "O": 63.9}, "method": "One small cell of this glass, which a learned potential quenched from the melt. r²SCAN in the DFT code relaxed the atoms without spin, in a cell whose volume the potential had set, and HSE06 was run on the result. A gap lies between a cell's highest filled and lowest empty levels at Γ, so tail and defect states count. The formation energy is from the elements' crystals and O₂ and N₂ molecules, with no correction. The quench is many orders of magnitude faster than any real melt's, and the glass has no hydrogen or pores, so a deposited film may be denser or lighter. This composition may crystallise or unmix when it is really melted.", "check_against_measurements": "None of these values has been checked against measurements.", "atoms_in_the_cell": {"Al": 14, "O": 53, "Si": 13, "Ti": 3}, "shows_crystalline_order": false, "formation_energy_ev_per_atom": -3.023, "r2scan_gap_ev": 3.428, "hse06_gap_ev": 4.786, "relaxation": {"converged": true, "steps": 6, "energy_change_ev": -0.116, "largest_force_left_ev_per_angstrom": 0.038}, "structure_from_the_learned_potential": {"cubic_cell_side_angstrom": 10.386, "positions_angstrom": {"Al": [[5.575, 9.252, 2.757], [4.279, 4.447, 0.964], [9.74, 7.169, 0.517], [7.373, 0.426, 7.351], [0.779, 8.075, 8.131], [9.338, 1.166, 4.561], [4.968, 6.602, 3.184], [6.505, 6.534, 0.453], [10.039, 0.703, 7.73], [6.514, 4.386, 4.079], [9.272, 2.006, 9.929], [5.49, 8.527, 8.523], [9.704, 4.291, 4.253], [5.714, 4.119, 8.566]], "O": [[5.724, 5.007, 10.224], [1.713, 3.264, 6.548], [5.289, 0.54, 3.65], [0.008, 7.664, 6.617], [1.998, 7.055, 8.736], [0.741, 6.191, 0.511], [4.398, 9.911, 1.619], [3.44, 0.934, 7.36], [9.853, 10.281, 3.395], [7.334, 9.232, 3.033], [9.707, 7.894, 9.22], [6.4, 1.035, 6.064], [3.027, 9.107, 6.079], [9.148, 0.757, 6.256], [9.689, 3.988, 6.916], [8.033, 4.323, 5.111], [3.05, 5.013, 10.29], [5.868, 7.431, 1.881], [7.001, 4.559, 2.396], [0.104, 2.643, 4.512], [10.181, 0.973, 0.62], [8.525, 3.367, 0.326], [1.947, 9.267, 0.624], [4.238, 8.477, 9.72], [9.269, 7.837, 4.223], [4.262, 8.16, 3.82], [3.567, 0.603, 9.842], [1.534, 7.856, 4.393], [5.6, 2.966, 4.368], [7.262, 3.711, 7.808], [1.075, 9.896, 7.798], [9.645, 8.536, 1.655], [4.241, 5.284, 2.467], [5.742, 10.359, 8.365], [3.45, 6.546, 5.652], [0.179, 5.627, 4.879], [5.006, 2.563, 8.817], [2.864, 2.538, 4.181], [1.477, 0.836, 5.656], [2.071, 0.813, 2.431], [5.746, 5.927, 4.751], [5.411, 7.624, 7.013], [5.01, 5.033, 7.256], [4.149, 2.75, 1.534], [7.816, 1.66, 3.926], [1.005, 4.677, 8.773], [7.755, 9.079, 7.299], [9.553, 4.41, 2.552], [8.288, 6.053, 0.749], [0.235, 2.205, 8.539], [6.827, 7.587, 9.386], [8.527, 0.885, 8.722], [8.059, 6.081, 7.07]], "Si": [[1.633, 2.401, 5.172], [2.328, 10.374, 6.741], [0.631, 3.59, 7.71], [4.95, 6.271, 6.271], [4.493, 1.082, 8.609], [0.152, 7.21, 5.052], [8.896, 8.932, 3.093], [1.779, 5.773, 9.727], [8.179, 4.499, 6.788], [6.32, 1.523, 4.547], [8.366, 4.488, 1.492], [3.048, 7.945, 4.951], [3.529, 9.578, 0.278]], "Ti": [[3.721, 1.593, 2.792], [0.728, 10.272, 1.64], [8.215, 7.6, 8.044]]}}, "structure_relaxed_by_dft": {"cubic_cell_side_angstrom": 10.386, "positions_angstrom": {"Al": [[5.578, 9.282, 2.781], [4.254, 4.434, 0.973], [9.744, 7.156, 0.512], [7.364, 0.399, 7.36], [0.778, 8.026, 8.098], [9.341, 1.157, 4.558], [4.966, 6.608, 3.172], [6.494, 6.504, 0.483], [10.045, 0.708, 7.705], [6.5, 4.397, 4.065], [9.291, 2.011, 9.925], [5.438, 8.514, 8.555], [9.712, 4.294, 4.242], [5.707, 4.122, 8.557]], "O": [[5.702, 4.991, 10.232], [1.732, 3.315, 6.541], [5.301, 0.55, 3.68], [0.101, 7.659, 6.548], [2.009, 7.054, 8.752], [0.758, 6.201, 0.527], [4.377, 9.942, 1.657], [3.448, 0.914, 7.374], [9.858, 10.279, 3.381], [7.342, 9.247, 3.051], [9.693, 7.825, 9.178], [6.387, 1.046, 6.1], [3.0, 9.124, 6.053], [9.123, 0.722, 6.251], [9.69, 4.01, 6.883], [8.034, 4.34, 5.087], [3.039, 4.976, 10.264], [5.867, 7.442, 1.886], [7.007, 4.562, 2.388], [0.104, 2.638, 4.525], [10.227, 0.982, 0.596], [8.524, 3.356, 0.321], [1.942, 9.274, 0.651], [4.224, 8.469, 9.785], [9.296, 7.818, 4.179], [4.278, 8.171, 3.821], [3.578, 0.605, 9.864], [1.566, 7.848, 4.308], [5.612, 2.976, 4.398], [7.264, 3.735, 7.793], [1.07, 9.874, 7.812], [9.618, 8.531, 1.628], [4.258, 5.275, 2.468], [5.742, 10.335, 8.395], [3.439, 6.566, 5.659], [0.224, 5.621, 4.832], [5.025, 2.549, 8.816], [2.875, 2.526, 4.201], [1.436, 0.873, 5.722], [2.055, 0.842, 2.42], [5.735, 5.939, 4.747], [5.389, 7.636, 7.035], [4.995, 5.04, 7.254], [4.161, 2.721, 1.564], [7.814, 1.657, 3.952], [0.959, 4.706, 8.773], [7.776, 9.049, 7.288], [9.572, 4.388, 2.538], [8.29, 6.036, 0.738], [0.23, 2.222, 8.505], [6.782, 7.575, 9.411], [8.542, 0.868, 8.728], [8.039, 6.112, 7.048]], "Si": [[1.641, 2.421, 5.186], [2.313, 10.377, 6.759], [0.632, 3.62, 7.696], [4.938, 6.278, 6.274], [4.501, 1.073, 8.627], [0.191, 7.203, 4.992], [8.905, 8.935, 3.071], [1.776, 5.773, 9.735], [8.174, 4.527, 6.762], [6.322, 1.538, 4.579], [8.373, 4.47, 1.496], [3.051, 7.953, 4.933], [3.517, 9.594, 0.31]], "Ti": [[3.736, 1.58, 2.794], [0.75, 10.295, 1.653], [8.152, 7.581, 8.083]]}}, "run_times": ["a learned potential's quench at 7 K/ps in LAMMPS, 4 melts to a run, 4 runs (399 atoms): 3,368 to 3,436 s each on 4 vCPUs (AMD EPYC).", "a learned potential's quench of 6 small cells in LAMMPS (83 atoms): 184 s on 4 vCPUs (AMD EPYC).", "r²SCAN relaxation, 6 runs (78 to 83 atoms): 31 to 78 s each on 16 vCPUs (AMD EPYC, Intel Xeon).", "r²SCAN single point, 6 runs (78 to 83 atoms): 6 to 14 s each on 16 vCPUs (AMD EPYC, Intel Xeon).", "HSE06 single point, 6 runs (78 to 83 atoms): 13 to 36 s each on 16 vCPUs (AMD EPYC, Intel Xeon)."]}